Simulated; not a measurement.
{"property": "nucleation of a metal on a surface: a small cluster, flat against heaped", "metal": "Ag", "atoms": 4, "substrate": "Ag(111)", "series": ["Ag clusters on Ag(111), by the number of atoms", "Clusters of 4 atoms on Ag(111), by the metal", "Clusters of 4 Ag atoms, by the substrate"], "slab": "The slab was cut from the bulk crystal, and its lowest 32 atoms are held. Its cell has 64 atoms.", "method": "Plane-wave PAW DFT, with a dipole correction, a 3×3 k-mesh and 0.15 eV of Gaussian smearing, from which the energies are extrapolated to none. r²SCAN+rVV10 (cutoff 450 eV) chose the structures. RPBE (420 eV) and PBEsol (420 eV) relaxed those again wherever they give a value, with no wider search. Each of these has its own lattice constant. In the DFT code each final energy had a search for lower electronic states with collinear spins, which doesn't try every magnetic order. There is no spin–orbit, zero-point or thermal term, and no vibrations were calculated. The free atom is in each method's lowest state, which needn't be the real atom's.", "search": "The learned potentials PET-MAD-S v1.6.0 and PET-OMat-S v1.0.0 (with D3) relaxed 200 random, grown and altered starts, and any that split or came within 4.3 Å of its periodic image was dropped. r²SCAN+rVV10 at 450 eV on a 2×2 k-mesh shifted off Γ began to relax 17 of their low structures, and went on with 8, of which 4 had the full settings. A potential also chose some of the relaxations' steps, but every structure here ends on DFT's own forces (at most 0.06 eV/Å, or 0.08 in the other relaxed methods).", "definitions": "A cluster is heaped if an atom sits on top of others, or stands over 1.2 Å above one and clearly further from the slab, so an upright one counts. Any other is called flat, and can be tilted, puckered or even three-dimensional. Either may be a saddle. One under which a bond of the slab has parted counts apart, as reacted. Reactions, alloying and defects weren't searched for. But for their difference, the energies are of the lower of flat and heaped, and a positive binding is a gain.", "known_errors": "This method missed our own marks against measurements. In r²SCAN+rVV10, dimers' binding on metals had a median error of 47% (0.09 eV; always guessing the measured median gives 34%), too strong in 6 of 14, with the right sign in 10 of 11 changes over 0.1 eV. Lone atoms' binding, nearly all on metals, had a median error of 26% (0.53 eV; always guessing the measured median gives 15%), too strong in 21 of 26, with the right sign in 48 of 62 changes over 0.1 eV. Whether the flat cluster of six is the lower gave the observed wetting in 50 of 59 pairs, and wrongly said 'wets' in 9 and 'does not wet' in 0, while guessing that metals alone are wetted gets 50. No nitride, silica or passivated face was among these. A search of twice the effort from another seed, on 25 random pairs of this sort, ended over 0.1 eV lower for 8 of 129 structures and as much higher for 1 (by at most 1.2 eV, or 11% of that one's binding against free atoms). It found 6 forms that the first hadn't, and missed 3. With a denser mesh (and a metal one layer thicker) or a wider sheet, the binding per atom of 12 clusters of four against free atoms moved by at most 0.09 eV (2%). Heaped less flat moved by at most 0.11 eV (10% of its mean size), but for one case whose new search missed the lowest heap, by 2.0 eV.", "energies_eV": {"heaped less flat, for the whole cluster (positive if flat is lower)": {"r²SCAN+rVV10": 0.58, "RPBE": 0.2, "PBEsol": 0.5}, "binding per atom, against lone adatoms": {"r²SCAN+rVV10": 0.24, "RPBE": 0.13, "PBEsol": 0.23}, "binding of the last atom, against a lone adatom": {"r²SCAN+rVV10": 0.49, "RPBE": 0.3, "PBEsol": 0.47}, "energy per atom over the bulk metal": {"r²SCAN+rVV10": 0.53, "RPBE": 0.35, "PBEsol": 0.52}, "binding per atom, against free atoms": {"r²SCAN+rVV10": 2.64, "RPBE": 1.67, "PBEsol": 2.57}, "binding against two clusters, of 2 and 2 atoms": {"r²SCAN+rVV10": 0.69, "RPBE": 0.41, "PBEsol": 0.61}}, "agreement_on_the_sign": {"heaped less flat, for the whole cluster (positive if flat is lower)": "all 3 methods agree", "binding per atom, against lone adatoms": "all 3 methods agree"}, "structures_in_r²SCAN+rVV10": {"surface_cell_ang": [[11.53, 0.0], [5.77, 9.99]], "flat": {"shape": "planar", "raised_atoms": 0, "distances_between_neighbours_ang": [2.8, 2.81, 2.81, 2.81, 2.81], "each_atom's_nearest_in_the_slab_ang": ["Ag 2.79, Ag 2.79, Ag 2.81", "Ag 2.76, Ag 2.76, Ag 2.78", "Ag 2.76, Ag 2.78, Ag 2.78", "Ag 2.79, Ag 2.79, Ag 2.81"], "heights_over_the_clean_slab's_highest_atom_but_H_ang": [2.19, 2.17, 2.18, 2.19], "largest_move_of_a_slab_atom_but_H_ang": 0.08, "bader_charge_e": 0.0, "atoms'_Hirshfeld_moments_muB": [0.0, 0.0, 0.0, 0.0], "moment_of_the_cell_muB": 0.0, "work_function_eV": 4.12, "binding_within_the_cluster_lifted_off_and_frozen_eV": 4.82, "binding_of_that_frozen_cluster_to_the_slab_eV": 5.73, "distance_to_its_periodic_image_ang": 7.7, "atoms_from_its_middle_ang": ["Ag -0.70 -1.22 0.01", "Ag 2.11 -1.21 -0.01", "Ag -2.10 1.21 0.00", "Ag 0.70 1.22 0.01"], "nearest_slab_atoms_ang": ["Ag -0.74 0.43 -2.27", "Ag 2.21 0.46 -2.21", "Ag 0.71 -2.14 -2.21", "Ag -3.65 0.41 -2.16", "Ag -2.18 2.95 -2.16", "Ag 3.62 -2.09 -2.17", "Ag -2.21 -2.10 -2.17", "Ag 0.72 2.96 -2.17"]}, "heaped": {"shape": "three-dimensional", "raised_atoms": 1, "distances_between_neighbours_ang": [2.72, 2.72, 2.72, 2.85, 2.85, 2.85], "each_atom's_nearest_in_the_slab_ang": ["Ag 2.76, Ag 2.76, Ag 2.80", "Ag 2.76, Ag 2.76, Ag 2.80", "Ag 2.76, Ag 2.76, Ag 2.80", "Ag 4.43"], "heights_over_the_clean_slab's_highest_atom_but_H_ang": [2.18, 2.18, 2.18, 4.34], "largest_move_of_a_slab_atom_but_H_ang": 0.09, "bader_charge_e": 0.05, "atoms'_Hirshfeld_moments_muB": [0.0, 0.0, 0.0, 0.0], "moment_of_the_cell_muB": 0.0, "work_function_eV": 4.05, "binding_within_the_cluster_lifted_off_and_frozen_eV": 4.16, "binding_of_that_frozen_cluster_to_the_slab_eV": 5.82, "distance_to_its_periodic_image_ang": 8.7, "atoms_from_its_middle_ang": ["Ag -1.43 0.83 -0.54", "Ag 0.00 -1.65 -0.54", "Ag 1.43 0.82 -0.54", "Ag 0.00 0.00 1.62"], "nearest_slab_atoms_ang": ["Ag -1.45 2.53 -2.71", "Ag 2.92 -0.01 -2.71", "Ag -1.47 -2.52 -2.71", "Ag 1.46 -2.52 -2.71", "Ag 1.45 2.53 -2.71", "Ag -2.92 -0.01 -2.71", "Ag 0.00 0.00 -2.81"]}}, "lone_adatom": {"binding_against_the_free_atom_eV": {"r²SCAN+rVV10": 2.4, "RPBE": 1.54, "PBEsol": 2.34}, "in_r²SCAN+rVV10": {"each_atom's_nearest_in_the_slab_ang": ["Ag 2.71, Ag 2.71, Ag 2.71"], "heights_over_the_clean_slab's_highest_atom_but_H_ang": [2.09], "largest_move_of_a_slab_atom_but_H_ang": 0.05, "bader_charge_e": 0.02, "atoms'_Hirshfeld_moments_muB": [0.0], "moment_of_the_cell_muB": 0.0, "work_function_eV": 4.22}}, "free_atom's_unpaired_electrons": {"r²SCAN+rVV10": 1.0, "RPBE": 1.0, "PBEsol": 1.0}, "bulk_metal_cohesive_energy_eV": {"r²SCAN+rVV10": 3.17, "RPBE": 2.02, "PBEsol": 3.09}, "clean_slab_in_r²SCAN+rVV10": {"work_function_eV": 4.53}, "other_runs": "Those of the lone adatom, the clean slab and the other references are in this pair's record of two atoms, and each smaller cluster's in its own.", "run_times": ["search for a cluster's structures on the learned potential PET-MAD-S v1.6.0 (68 atoms): 348 s on 8 vCPUs (AMD EPYC).", "search for a cluster's structures on the learned potential PET-OMat-S v1.0.0 (68 atoms): 115 s on 8 vCPUs (Intel Xeon).", "r²SCAN+rVV10 points of a first look at a cluster (first steps chosen on PET-MAD-S v1.6.0, corrected to them), in the DFT code, 9 runs (68 atoms): 62 to 295 s each on 8 vCPUs (AMD EPYC, AMD EPYC 9755, Intel Xeon).", "r²SCAN+rVV10 points of a first look at a cluster (first steps chosen on PET-OMat-S v1.0.0, corrected to them), in the DFT code, 8 runs (68 atoms): 93 to 301 s each on 8 vCPUs (AMD EPYC, AMD EPYC 9755, Intel Xeon).", "r²SCAN+rVV10 points that relax a cluster, with the search for lower states (first steps chosen on PET-OMat-S v1.0.0, corrected to them), in the DFT code, 2 runs (68 atoms): 602 to 1,032 s each on 16 vCPUs (Intel Xeon).", "r²SCAN+rVV10 points that relax a cluster, with the search for lower states (first steps chosen on PET-MAD-S v1.6.0, corrected to them), in the DFT code, 2 runs (68 atoms): 412 to 938 s each on 16 vCPUs (AMD EPYC).", "RPBE points that relax a cluster, with the search for lower states (first steps chosen on PET-OMat-S v1.0.0, corrected to them), in the DFT code, 2 runs (68 atoms): 437 to 758 s each on 16 vCPUs (Intel Xeon).", "PBEsol points that relax a cluster, with the search for lower states (first steps chosen on PET-OMat-S v1.0.0, corrected to them), in the DFT code, 2 runs (68 atoms): 313 to 668 s each on 16 vCPUs (AMD EPYC, Intel Xeon).", "r²SCAN+rVV10 single points of a cluster lifted off its slab, with the search for lower states, in the DFT code, 2 runs (4 atoms): 88 to 161 s each on 8 vCPUs (Intel Xeon)."]}